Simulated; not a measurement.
{"title": "Ordered monolayers of R–COOH (R = phenyl) on bare β-Mo₂N(001), with an N-rich top layer", "method": "Plane-wave PAW DFT in VASP 6.6.1, at 0 K with no vibrations. rev-vdW-DF2 relaxed the structures, and r²SCAN+rVV10, optB88-vdW and BEEF-vdW are single points on those. The three vdW-DFs use VASP's recommended PAW datasets at 500 eV, and r²SCAN+rVV10 harder ones at 600 eV. The single points have real-space projectors, a dipole correction and on a metal a finer mesh of k-points than the relaxations. Smearing is Gaussian, of 0.15 eV on a metal and otherwise 0.03, and energies are extrapolated to none. At each density, rigid molecules with extended chains were packed from random starts, the learned potential PET-MAD-S with D3 relaxed and varied the best of those, and DFT relaxed the lowest few. The free molecule is the lowest of up to four conformers, with its chain extended. A second search on the potential began from the lowest arrangements of the heads and their protons that it had found with ethyl tails. A further search started with a ring lying flat on the face, and kept only layers whose every molecule is bound to it.", "known_errors": "This kind of calculation missed our marks against measured monolayers, each of which was compared at its measured density, or else at the one with the lowest energy per molecule. For 33 layers the change of work function was off by 0.5 to 0.6 eV (69 to 87%, by the functional), mostly too negative, which is about as poor as guessing one value. Only 8 of those were measured from a clean face, and there rev-vdW-DF2 was off by 0.4 eV (56%). The tilts of 22 were off by 23° (109%), mostly too large. The thicknesses of 13 were off by 18%, and the densities of 18 by 19%, both mostly too small. The energies are unchecked. A second, harder search of 55 random layers found a packing over 0.1 eV lower for 3 of them, by up to 0.3 eV (16%). It moved their changes of work function, which depend strongly on the packing, by about 0.14 eV (12%) on average, and by up to 1.6 eV. Finer k-points moved 16 layers' energies by at most 0.02 eV (0.3% on average). The layer is a perfect crystal with at most three molecules in its cell, on a flat face. So small a cell can space the heads unevenly, which overstates a layer's crowding. A real layer has disordered chains, domains and pinholes, and may rebuild the face, as thiolates do on Cu, Ag and Au by binding adatoms. The search started from the stated form of the head, with acidic protons free to move, so another form may be lower. No barrier to forming the layer, or to its falling apart, was calculated. The energies leave out the entropy that a gas loses on binding, and any solvent, so they don't by themselves say which density forms. ", "face": {"name": "bare β-Mo₂N(001), with an N-rich top layer", "made": "The slab was cut from the bulk crystal, with 4 atomic layers. The lowest 2 are held at the bulk's places. A wide search with a learned potential then found this form, in which the second layer's N have moved up into the top one. In rev-vdW-DF2, in our DFT code and a larger cell, it's 1.7 eV per nm² lower than the relaxed cut. It keeps the lattice constants of r²SCAN+rVV10, and was relaxed again in each layer's own cell.", "caveat": "In r²SCAN+rVV10 this slab can have weak magnetic moments, which may be an artefact of the functional. The values here are with no spin. A layer may bind the face as it was cut so much more strongly as to undo this form, which the search didn't try."}, "molecule": {"formula": "C₇H₆O₂", "smiles": "OC(=O)c1ccccc1", "R": "phenyl"}, "equation": "R–COOH → RCOO* + ½ H₂", "notation": "* marks what is on the face, and a negative energy is downhill from the clean face and the gas. A tilt is from the face's normal, and the thickness runs from the clean face's highest atom to each molecule's highest, both other than H, and is averaged over the cell's molecules. The change of work function is that of the vacuum level over the face, against that under the slab.", "layers": [{"molecules_per_nm²": 3.69, "area_per_molecule_Å²": 27.1, "molecules_in_the_cell": 2, "k_points": "5×7", "energy_of_the_equation_per_molecule_eV": {"rev-vdW-DF2": -2.41, "r²SCAN+rVV10": -2.65, "optB88-vdW": -2.6, "BEEF-vdW": -2.11}, "energy_per_area_in_rev-vdW-DF2_eV_per_nm²": -8.9, "change_of_work_function_eV": {"rev-vdW-DF2": -0.71, "r²SCAN+rVV10": -0.55, "optB88-vdW": -0.67, "BEEF-vdW": -0.55}, "work_function_of_the_clean_slab_eV": {"rev-vdW-DF2": 4.0, "r²SCAN+rVV10": 3.64, "optB88-vdW": 4.01, "BEEF-vdW": 3.96}, "tilt_of_each_tail_degrees": [15, 9], "thickness_Å": 6.7, "each_molecule's_bonds_to_the_face_Å": ["O–Mo 2.14, O–Mo 2.14", "O–Mo 2.13, O–Mo 2.14"], "packings_relaxed_with_the_potential": 225, "DFT's_other_packings_above_it_eV_per_molecule": [0.01, 0.06]}], "structure_of_one_layer": {"molecules_per_nm²": 3.69, "cell_Å": [[-3.004, 9.011, 0.0], [-6.007, 0.0, 0.0], [0.0, 0.0, 30.0]], "atoms_Å": ["Mo -6.01 3.00 1.00 held", "N -1.50 1.50 1.11 held", "Mo 0.00 0.00 1.22 held", "Mo -4.51 1.50 2.97 held", "N -3.00 0.00 3.09 held", "Mo -7.51 7.51 3.20 held", "Mo -3.01 9.00 5.08", "Mo -3.01 6.04 5.14", "Mo -7.38 7.52 7.03", "N -6.01 5.89 7.10", "Mo -4.63 7.52 7.02", "N -6.01 3.08 7.22", "Mo -3.00 0.00 1.00 held", "N -7.51 7.51 1.11 held", "Mo -6.01 6.01 1.22 held", "Mo -4.51 7.51 2.97 held", "N -3.00 6.01 3.09 held", "Mo -4.51 4.51 3.20 held", "Mo -6.01 5.98 5.07", "Mo -6.01 3.04 5.13", "Mo -4.38 4.51 7.02", "N -3.01 2.87 7.07", "Mo -7.64 4.50 7.01", "N -6.01 9.17 7.18", "Mo -3.00 6.01 1.00 held", "N -4.51 4.51 1.11 held", "Mo -3.00 3.00 1.22 held", "Mo -1.50 4.51 2.97 held", "N -6.01 3.00 3.09 held", "Mo -1.50 1.50 3.20 held", "Mo -3.01 2.97 5.05", "Mo -6.00 9.02 5.13", "Mo -1.39 1.50 6.99", "N 0.00 -0.08 7.14", "Mo -4.62 1.51 6.98", "N -3.00 6.13 7.19", "O -1.86 4.36 9.14", "C -3.00 4.28 9.72", "O -4.14 4.40 9.14", "C -3.01 3.94 11.17", "C -1.87 3.36 11.75", "C -1.89 3.00 13.09", "C -3.02 3.24 13.87", "C -4.15 3.84 13.29", "C -4.15 4.17 11.94", "H -0.99 3.18 11.13", "H -1.01 2.51 13.53", "H -3.03 2.97 14.93", "H -5.03 4.05 13.90", "H -5.03 4.62 11.47", "O -7.15 7.57 9.14", "C -6.01 7.63 9.73", "O -4.87 7.55 9.15", "C -6.01 7.85 11.20", "C -4.87 7.56 11.96", "C -4.89 7.76 13.34", "C -6.02 8.30 13.96", "C -7.15 8.61 13.20", "C -7.16 8.38 11.82", "H -3.99 7.15 11.46", "H -4.01 7.50 13.93", "H -6.02 8.47 15.04", "H -8.03 9.05 13.68", "H -8.03 8.61 11.22"]}, "run_times": ["rev-vdW-DF2 relaxation of a molecule in VASP, with the learned potential PET-MAD-S choosing the steps (15 atoms): 346 s on 32 vCPUs (AMD EPYC).", "single points of a molecule in VASP, in rev-vdW-DF2, optB88-vdW, BEEF-vdW (15 atoms): 244 s on 32 vCPUs (AMD EPYC).", "single points of a molecule in VASP, in r²SCAN+rVV10 (15 atoms): 182 s on 32 vCPUs (AMD EPYC).", "rev-vdW-DF2 relaxation of a molecule in VASP, with the learned potential PET-MAD-S choosing the steps (2 atoms): 160 s on 8 vCPUs (AMD EPYC).", "single points of a molecule in VASP, in rev-vdW-DF2, optB88-vdW, BEEF-vdW (2 atoms): 206 s on 8 vCPUs (AMD EPYC).", "single points of a molecule in VASP, in r²SCAN+rVV10 (2 atoms): 183 s on 8 vCPUs (AMD EPYC).", "search over packings with the learned potential PET-MAD-S and D3, 7 runs (56 to 64 atoms): 578 to 1,141 s each on 32 vCPUs (AMD EPYC, Intel Xeon).", "rev-vdW-DF2 relaxation in VASP, with the learned potential PET-MAD-S choosing the steps, 3 runs (64 atoms): 1,225 to 1,925 s each on 32 vCPUs (AMD EPYC, Intel Xeon).", "rev-vdW-DF2 relaxation in VASP, with the learned potential PET-MAD-S choosing the steps, 2 runs (36 atoms): 1,431 to 2,324 s each on 16 vCPUs (Intel Xeon).", "single points in VASP, in rev-vdW-DF2, optB88-vdW, BEEF-vdW (64 atoms): 2,371 s on 32 vCPUs (Intel Xeon).", "single points in VASP, in r²SCAN+rVV10, 2 runs (36 to 64 atoms): 3,592 to 3,860 s each on 32 vCPUs (AMD EPYC, Intel Xeon).", "single points in VASP, in rev-vdW-DF2, with spin (64 atoms): 1,189 s on 32 vCPUs (AMD EPYC).", "single points in VASP, in rev-vdW-DF2, optB88-vdW, BEEF-vdW (36 atoms): 2,149 s on 16 vCPUs (Intel Xeon)."]}